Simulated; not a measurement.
{"material": "I-4 Zr₃Te(110) on R-3m NaInSe₂(10-14)", "family": "metals on semiconductors and insulators", "design": {"substrate": "NaInSe2", "film": "Zr3Te", "fit": 1}, "method": "One abrupt interface between two stoichiometric slabs in vacuum, at 0 K, with the film strained to the substrate. Indices are on the axes of each space group's standard setting. Each crystal was relaxed beforehand in r²SCAN+rVV10 in VASP. The learned potential PET-MAD ranked its faces and endings, and with D3 chose the arrangement, and but for magnetic metals and some other magnets set the film's thinning and inner displacements and each slab's far face, which DFT holds as they are. r²SCAN+rVV10 in our DFT code (PAW, 480 eV, dipole correction) relaxed up to 6 Å on each side of the interface, and the same atoms of each slab alone, for up to three pairs of endings. The values are those of the pair with the highest work of separation less the cost of its two cuts, which is the potential's less what the bare slabs gain in DFT. Band edges are those of the unstrained bulk crystals in HSE06, plus any spin–orbit shift from r²SCAN in VASP, lined up by the atoms' potentials in each slab's middle, and followed to the interface along any field there.", "check_against_measurements": {"summary": "The barriers were compared with published measurements on 249 pairs, whatever face was measured and with a pair's two barriers related by its measured gap, and were 0.45 eV off for electrons and 0.53 for holes (root mean square), with the largest misses on wide gaps. Their differences between two substrates under one metal beat predicting none, though for electrons only narrowly without the gaps of over 5 eV, but those between two metals on one substrate didn't: they were 0.44 eV off against 0.38, though 70% of those measured at 0.2 eV or more had the right sign. The works were compared with those of 62 pairs, mostly from liquid drops on ceramics or glass and then raised by 28% (the median by which the solid metals' calculated surface energies exceed their liquids' measured surface tensions), and were 0.76 J/m² too high on average, most of all on nitrides, SiC and diamond, and their differences were worse than predicting none (1.04 against 0.54 J/m²). The dipole is unchecked. Where two metals' barriers were calculated to differ by 0.65 eV or more, the measured difference was typically a third of that, so a ranking of metals is the calculation's, and may not hold in real contacts. The 25 electron barriers that were calculated at 0.6 eV or less, with 1.5 eV or more for holes, were 0.5 eV too low on average. About a fifth of the library was added after this comparison: most of its magnets, ordered alloys and semimetals, every crystal of over 24 atoms, and those with Pr, Nd or a noble gas. Eleven electron barriers with those metals, seven of them Cr's, were then 0.77 eV off, or 0.43 without Cr on BN, which was 2.2 eV too low. Three more were stopped unfinished.", "properties": {"electron barrier": {"bar": "missed, with an error in a change of substrate of 0.63 eV, against a bar of 0.40 and 1.31 for predicting no change", "least_change_taken_as_resolved": "0.65 eV"}, "hole barrier": {"bar": "missed, with an error in a change of substrate of 0.80 eV, against a bar of 0.40 and 1.71 for predicting no change", "least_change_taken_as_resolved": "0.8 eV"}}, "failed": {"a barrier's change between two metals on one substrate": "an error of 0.44 eV, against a bar of 0.40 and 0.38 for predicting no change", "work of separation": "an error in a change of 1.04 J/m², against a bar of 0.45 and 0.54 for predicting no change"}}, "known_limit": "Against measurements of liquid metals on crystals with a gap, this method's works of separation did worse than predicting no change. They are those of ideal, clean faces, and can be many times the measured ones, above all on diamond, SiC and nitrides. Our DFT code often warns that a k-mesh, which is shifted off Γ, lacks the crystal's symmetry. For 107 bulk crystals with that warning, the HSE06 gaps were within 0.1 eV of VASP's. Its effect on the slabs is untested.", "warnings": ["Nothing tests how far the two crystals would react in time, or whether this interface could be grown. Other faces, endings or oxygen contents can give very different values."], "caution": "Some of these results are doubtful; see the notes after them.", "substrate": {"formula": "NaInSe2", "space_group": "R-3m", "lattice_lengths_A": [3.979, 3.979, 20.692], "face": "(10-14)", "cells_in_the_ending": 1, "outer_planes_before_relaxing": "NaInSe₂, NaInSe₂ at 3.0 Å", "on_the_relaxed_bare_face": "each element's outermost atom lies at a depth of 0.0 Å for Se, 0.2 Å for Na and 0.5 Å for In", "hse06_gap_eV": 1.78, "r2scan_rvv10_gap_without_spin_orbit_coupling_eV": 1.46, "spin_orbit_coupling_included": true, "bare_ionisation_energy_eV": 5.6, "bare_electron_affinity_eV": 3.82}, "film": {"formula": "Zr3Te", "space_group": "I-4", "lattice_lengths_A": [11.365, 11.365, 5.649], "face": "(110)", "cells_in_the_ending": 1, "outer_planes_before_relaxing": "Zr, Zr₂ at 1.3 Å, Zr₂ at 1.7 Å, Zr at 3.0 Å", "on_the_relaxed_bare_face": "each element's outermost atom lies at a depth of 0.0 Å for Zr and 3.3 Å for Te", "note": "The lattice lengths are the unstrained crystal's, and the bare levels the strained film's.", "bare_work_function_eV": 3.58}, "fit": "3 cells of Zr₃Te(110) on 4 of NaInSe₂(10-14), with [1-1-3] along [4-40-1], in 131.9 Å² and 224 atoms; the film is strained by −1.0% and −2.2% in the plane and +1.5% along its normal", "values": {"electron_barrier_eV": -0.24, "hole_barrier_eV": 2.02, "work_of_separation_J_per_m2": 2.58, "shortest_distance_across_A": 2.58, "interface_dipole_eV": 0.0}, "standard_errors": {"electron_barrier_eV": 0.24, "hole_barrier_eV": 0.24, "interface_dipole_eV": 0.24}, "definitions": {"electron_barrier_eV": "The substrate's conduction edge less the Fermi level.", "hole_barrier_eV": "The Fermi level less the substrate's valence edge.", "work_of_separation_J_per_m2": "The energy to part the interface into two relaxed slabs, with the film still strained.", "shortest_distance_across_A": "The shortest distance between an atom of the substrate and one of the film.", "interface_dipole_eV": "How far joining raises the film's levels against the substrate's, from where a common vacuum level puts them.", "standard_errors": "Rough allowances for tied endings, a field in a slab, charge in r²SCAN's bands or a semimetal's gap on the k-mesh. They aren't statistical, and leave out the method's own error."}, "search": ["the learned potential PET-MAD, with D3's dispersion, relaxed 48 placings of 3 pairs of endings, and has a work of separation of 2.73 J/m² for this one", "NaInSe₂ ends, before relaxing and in one cell of its face, in NaInSe₂, NaInSe₂ at 3.0 Å", "Zr₃Te ends, before relaxing and in one cell of its face, in Zr, Zr₂ at 1.3 Å, Zr₂ at 1.7 Å, Zr at 3.0 Å"], "other_endings": ["in the same DFT with Zr₃Te ending in Zr₂, ZrTe at 0.6 Å, Te at 1.2 Å, Zr at 1.8 Å, which ranks 0.66 J/m² behind: electron barrier −0.02 eV, hole barrier 1.80 eV, dipole −0.58 eV and work of separation 1.89 J/m², with a bare work function of 3.22 eV for Zr₃Te and Zr–Se nearest across (its joined cell's furthest atom, of Se, moved 2.08 Å; less sure, for charge in r²SCAN's own bands, a negative barrier, a rearranged joined cell and the start of a reaction or of mixing)"], "bonding": "shortest distance across 2.58 Å (Zr–Se, the film's atom first); contacts within 1.17 times their covalent radii and 0.7 Å of both atoms' shortest: Zr–Se 21.2 per nm² at 2.58–3.19 Å, Zr–In 4.5 per nm² at 2.94–3.36 Å, Zr–Na 1.5 per nm² at 3.04–3.45 Å", "structure": {"cell_A": [[7.959, 8.288, 0.0], [-7.959, 8.288, 0.0], [0.0, 0.0, 51.2]], "symbols": "Se Na In Se Se Na In Se Se Na In Se Se Na In Se Se Na In Se Se Na In Se Se Na In Se Se Na In Se Se Na In Se Se Na In Se Se Na In Se Se Na In Se Se Na In Se Se Na In Se Se Na In Se Se Na In Se Se Na In Se Se Na In Se Se Na In Se Se Na In Se Se Na In Se Se Na In Se Se Na In Se Se Na In Se Se Na In Se Se Na In Se Se Na In Se Se Na In Se Se Na In Se Se Na In Se Se Na In Se Se Na In Se Te Te Zr Zr Zr Zr Zr Zr Te Te Zr Zr Zr Zr Zr Zr Te Te Zr Zr Zr Zr Zr Zr Te Te Zr Zr Zr Zr Zr Zr Te Te Zr Zr Zr Zr Zr Zr Te Te Zr Zr Zr Zr Zr Zr Te Te Zr Zr Zr Zr Zr Zr Te Te Zr Zr Zr Zr Zr Zr Te Te Zr Zr Zr Zr Zr Zr Te Te Zr Zr Zr Zr Zr Zr Te Te Zr Zr Zr Zr Zr Zr Te Te Zr Zr Zr Zr Zr Zr", "substrate_atoms": 128, "positions_from_the_learned_potential_A": [[3.99, 5.41, 6.6], [-1.98, 11.42, 6.81], [5.97, 7.16, 7.1], [-0.0, 9.11, 6.93], [5.97, 7.31, 9.75], [3.98, 5.08, 9.63], [-3.98, 9.25, 9.69], [-1.99, 11.15, 9.8], [-3.98, 9.24, 12.48], [5.97, 7.02, 12.58], [-1.99, 11.17, 12.58], [-0.0, 13.09, 12.68], [-1.99, 11.15, 15.35], [-3.98, 8.93, 15.45], [3.98, 4.79, 15.45], [5.97, 6.71, 15.55], [3.98, 4.78, 18.22], [-1.99, 10.84, 18.32], [5.97, 6.7, 18.32], [-0.0, 8.62, 18.41], [5.97, 6.69, 21.08], [3.98, 4.47, 21.18], [-3.98, 8.61, 21.18], [-1.99, 10.53, 21.28], [-4.1, 8.58, 24.08], [5.88, 6.24, 23.95], [-1.9, 10.72, 24.08], [0.1, 12.69, 24.15], [-3.55, 10.03, 28.45], [-5.27, 8.49, 26.69], [2.56, 4.55, 27.62], [4.3, 6.83, 28.3], [0.01, 5.41, 6.6], [2.0, 3.14, 6.81], [1.99, 7.16, 7.1], [-3.98, 9.11, 6.93], [1.99, 7.31, 9.75], [0.0, 5.08, 9.63], [0.0, 0.97, 9.69], [1.99, 2.87, 9.8], [0.0, 0.95, 12.48], [1.99, 7.02, 12.58], [1.99, 2.88, 12.58], [3.98, 4.8, 12.68], [1.99, 2.87, 15.35], [0.0, 0.64, 15.45], [0.0, 4.79, 15.45], [1.99, 6.71, 15.55], [0.0, 4.78, 18.22], [1.99, 2.56, 18.32], [1.99, 6.7, 18.32], [-3.98, 8.62, 18.41], [1.99, 6.69, 21.08], [0.0, 4.47, 21.18], [0.0, 0.32, 21.18], [1.99, 2.25, 21.28], [-0.02, 0.36, 24.11], [1.81, 6.28, 23.93], [1.87, 2.33, 23.95], [3.46, 4.25, 25.09], [0.69, 1.92, 27.68], [6.44, 8.44, 26.65], [-1.62, 5.18, 27.14], [0.71, 6.82, 27.64], [0.01, 13.7, 6.6], [2.0, 11.42, 6.81], [-5.96, 7.16, 7.1], [3.98, 9.11, 6.93], [-5.97, 7.31, 9.75], [0.0, 13.37, 9.63], [0.0, 9.25, 9.69], [1.99, 11.15, 9.8], [0.0, 9.24, 12.48], [-5.97, 7.02, 12.58], [1.99, 11.17, 12.58], [-3.98, 4.8, 12.68], [1.99, 11.15, 15.35], [0.0, 8.93, 15.45], [0.0, 13.08, 15.45], [-5.97, 6.71, 15.55], [0.0, 13.06, 18.22], [1.99, 10.84, 18.32], [-5.97, 6.7, 18.32], [3.98, 8.62, 18.41], [-5.97, 6.69, 21.08], [-0.0, 12.75, 21.18], [0.0, 8.61, 21.18], [1.99, 10.53, 21.28], [0.18, 8.64, 24.0], [-5.97, 6.4, 24.01], [1.84, 10.75, 23.86], [3.83, 12.19, 24.89], [0.55, 10.02, 27.76], [-1.89, 8.38, 25.92], [-1.7, 11.82, 26.85], [0.68, 15.02, 27.68], [-3.97, 5.41, 6.6], [-1.98, 3.14, 6.81], [-1.98, 7.16, 7.1], [-0.0, 0.83, 6.93], [-1.99, 7.31, 9.75], [-3.98, 5.08, 9.63], [3.98, 9.25, 9.69], [-1.99, 2.87, 9.8], [3.98, 9.24, 12.48], [-1.99, 7.02, 12.58], [-1.99, 2.88, 12.58], [-0.0, 4.8, 12.68], [-1.99, 2.87, 15.35], [3.98, 8.93, 15.45], [-3.98, 4.79, 15.45], [-1.99, 6.71, 15.55], [-3.98, 4.78, 18.22], [-1.99, 2.56, 18.32], [-1.99, 6.7, 18.32], [-0.0, 0.34, 18.41], [-1.99, 6.69, 21.08], [-3.98, 4.47, 21.18], [3.98, 8.61, 21.18], [-1.99, 2.25, 21.28], [4.12, 8.55, 24.05], [-2.21, 6.11, 23.88], [-2.01, 2.28, 23.91], [-0.14, 4.12, 24.26], [4.33, 9.96, 28.25], [2.48, 8.53, 26.24], [2.64, 12.19, 27.51], [-3.67, 6.75, 28.43], [-3.68, 10.01, 44.6], [0.93, 4.06, 44.05], [-4.06, 7.25, 43.61], [1.66, 6.85, 43.25], [-1.38, 5.44, 42.98], [-0.76, 8.35, 41.63], [-3.74, 9.61, 41.53], [1.97, 4.3, 41.2], [-3.07, 6.82, 40.95], [1.55, 7.07, 40.39], [-0.85, 5.36, 39.84], [-4.24, 5.5, 38.61], [-2.51, 8.5, 38.52], [0.45, 8.52, 38.17], [2.17, 5.51, 38.07], [-1.23, 5.37, 36.85], [-3.64, 7.09, 36.26], [0.97, 6.83, 35.72], [-4.06, 9.86, 35.54], [1.63, 4.07, 35.22], [-1.33, 8.4, 35.06], [-0.74, 5.63, 33.5], [-3.73, 6.82, 33.32], [2.0, 7.07, 32.89], [-3.02, 9.57, 32.86], [1.54, 4.28, 32.27], [-0.83, 8.11, 31.63], [-4.26, 8.34, 30.53], [-2.48, 5.54, 30.49], [0.39, 5.65, 30.04], [2.09, 8.38, 29.58], [-1.33, 8.31, 28.85], [-3.68, 4.48, 44.6], [0.93, 15.11, 44.05], [3.9, 10.02, 43.61], [-6.3, 9.61, 43.25], [6.58, 8.2, 42.98], [-0.76, 2.83, 41.63], [-3.74, 4.08, 41.53], [-5.99, 7.07, 41.2], [4.89, 9.58, 40.95], [-6.4, 9.84, 40.39], [7.11, 8.12, 39.84], [3.71, 8.26, 38.61], [-2.51, 2.98, 38.52], [0.45, 2.99, 38.17], [-5.79, 8.27, 38.07], [6.73, 8.13, 36.85], [4.32, 9.85, 36.26], [0.97, 1.31, 35.72], [-4.06, 4.33, 35.54], [-6.33, 6.84, 35.22], [-1.33, 2.88, 35.06], [7.2, 8.38, 33.5], [4.21, 9.58, 33.33], [-5.95, 9.82, 32.98], [-3.04, 4.03, 32.9], [-6.4, 7.1, 32.21], [-0.87, 2.56, 31.75], [3.68, 11.17, 30.52], [5.38, 8.39, 30.41], [-7.59, 8.48, 29.93], [2.13, 2.72, 29.87], [-1.33, 2.86, 28.98], [4.28, 7.25, 44.6], [0.93, 9.58, 44.05], [3.9, 4.49, 43.61], [1.66, 12.37, 43.25], [-1.38, 10.96, 42.98], [-0.76, 13.88, 41.63], [4.21, 6.84, 41.53], [1.97, 9.83, 41.2], [-3.07, 12.35, 40.95], [1.55, 12.6, 40.39], [-0.85, 10.88, 39.84], [-4.24, 11.02, 38.61], [5.45, 5.74, 38.52], [0.45, 14.04, 38.17], [2.17, 11.03, 38.07], [-1.23, 10.89, 36.85], [-3.64, 12.62, 36.26], [0.97, 12.36, 35.72], [3.9, 7.1, 35.54], [1.63, 9.6, 35.22], [-1.33, 13.93, 35.06], [-0.72, 11.14, 33.5], [-3.74, 12.35, 33.35], [2.0, 12.62, 32.97], [4.88, 6.81, 32.84], [1.57, 9.83, 32.17], [-0.84, 13.71, 31.75], [3.68, 5.45, 30.51], [-2.48, 11.29, 30.53], [0.4, 11.36, 30.06], [2.07, 13.94, 29.77], [-1.32, 13.95, 28.91]], "relaxed_positions_A": [[3.99, 5.41, 6.6], [-1.98, 11.42, 6.81], [5.97, 7.16, 7.1], [-0.0, 9.11, 6.93], [5.97, 7.31, 9.75], [3.98, 5.08, 9.63], [-3.98, 9.25, 9.69], [-1.99, 11.15, 9.8], [-3.98, 9.24, 12.48], [5.97, 7.02, 12.58], [-1.99, 11.17, 12.58], [0.0, 13.09, 12.68], [-1.99, 11.15, 15.35], [-3.98, 8.93, 15.45], [3.98, 4.79, 15.45], [5.97, 6.71, 15.55], [3.98, 4.78, 18.22], [-1.99, 10.84, 18.32], [5.97, 6.7, 18.32], [0.0, 8.62, 18.41], [5.97, 6.69, 21.08], [3.98, 4.47, 21.18], [-3.98, 8.61, 21.18], [-1.99, 10.53, 21.28], [-4.09, 8.54, 24.03], [5.84, 6.22, 24.03], [-1.97, 10.8, 24.15], [0.09, 12.71, 24.12], [-3.52, 10.01, 28.38], [-5.25, 8.49, 26.68], [2.62, 4.49, 27.59], [4.33, 6.81, 28.23], [0.01, 5.41, 6.6], [2.0, 3.14, 6.81], [1.99, 7.16, 7.1], [-3.98, 9.11, 6.93], [1.99, 7.31, 9.75], [0.0, 5.08, 9.63], [0.0, 0.97, 9.69], [1.99, 2.87, 9.8], [0.0, 0.95, 12.48], [1.99, 7.02, 12.58], [1.99, 2.88, 12.58], [3.98, 4.8, 12.68], [1.99, 2.87, 15.35], [0.0, 0.64, 15.45], [0.0, 4.79, 15.45], [1.99, 6.71, 15.55], [0.0, 4.78, 18.22], [1.99, 2.56, 18.32], [1.99, 6.7, 18.32], [-3.98, 8.62, 18.41], [1.99, 6.69, 21.08], [0.0, 4.47, 21.18], [0.0, 0.32, 21.18], [1.99, 2.25, 21.28], [-0.04, 0.35, 24.04], [1.81, 6.27, 23.95], [1.88, 2.33, 23.98], [3.56, 4.27, 24.97], [0.73, 1.93, 27.64], [6.5, 8.42, 26.66], [-1.59, 5.21, 27.16], [0.74, 6.78, 27.64], [0.01, 13.7, 6.6], [2.0, 11.42, 6.81], [-5.96, 7.16, 7.1], [3.98, 9.11, 6.93], [-5.97, 7.31, 9.75], [0.0, 13.37, 9.63], [0.0, 9.25, 9.69], [1.99, 11.15, 9.8], [0.0, 9.24, 12.48], [-5.97, 7.02, 12.58], [1.99, 11.17, 12.58], [-3.98, 4.8, 12.68], [1.99, 11.15, 15.35], [0.0, 8.93, 15.45], [0.0, 13.08, 15.45], [-5.97, 6.71, 15.55], [0.0, 13.06, 18.22], [1.99, 10.84, 18.32], [-5.97, 6.7, 18.32], [3.98, 8.62, 18.41], [-5.97, 6.69, 21.08], [0.0, 12.75, 21.18], [0.0, 8.61, 21.18], [1.99, 10.53, 21.28], [0.17, 8.6, 23.96], [-5.98, 6.4, 24.07], [1.82, 10.74, 23.89], [3.85, 12.22, 24.8], [0.58, 9.97, 27.73], [-1.87, 8.41, 25.89], [-1.59, 11.81, 26.98], [0.74, 15.03, 27.65], [-3.97, 5.41, 6.6], [-1.98, 3.14, 6.81], [-1.98, 7.16, 7.1], [-0.0, 0.83, 6.93], [-1.99, 7.31, 9.75], [-3.98, 5.08, 9.63], [3.98, 9.25, 9.69], [-1.99, 2.87, 9.8], [3.98, 9.24, 12.48], [-1.99, 7.02, 12.58], [-1.99, 2.88, 12.58], [0.0, 4.8, 12.68], [-1.99, 2.87, 15.35], [3.98, 8.93, 15.45], [-3.98, 4.79, 15.45], [-1.99, 6.71, 15.55], [-3.98, 4.78, 18.22], [-1.99, 2.56, 18.32], [-1.99, 6.7, 18.32], [0.0, 0.34, 18.41], [-1.99, 6.69, 21.08], [-3.98, 4.47, 21.18], [3.98, 8.61, 21.18], [-1.99, 2.25, 21.28], [4.11, 8.55, 24.0], [-2.2, 6.1, 23.89], [-2.03, 2.29, 23.93], [-0.13, 4.11, 24.27], [4.35, 9.98, 28.18], [2.56, 8.49, 26.27], [2.62, 12.18, 27.51], [-3.66, 6.74, 28.39], [-3.64, 10.0, 44.6], [0.97, 4.04, 44.04], [-4.03, 7.24, 43.61], [1.69, 6.84, 43.25], [-1.34, 5.43, 42.98], [-0.72, 8.34, 41.63], [-3.71, 9.6, 41.53], [2.0, 4.29, 41.19], [-3.03, 6.81, 40.95], [1.59, 7.06, 40.39], [-0.82, 5.35, 39.83], [-4.21, 5.49, 38.61], [-2.47, 8.49, 38.52], [0.48, 8.5, 38.17], [2.2, 5.5, 38.07], [-1.2, 5.35, 36.85], [-3.6, 7.08, 36.26], [1.01, 6.82, 35.72], [-4.02, 9.85, 35.54], [1.67, 4.06, 35.22], [-1.29, 8.39, 35.06], [-0.77, 5.62, 33.51], [-3.75, 6.82, 33.3], [1.97, 7.05, 32.91], [-3.04, 9.58, 32.85], [1.52, 4.28, 32.26], [-0.88, 8.08, 31.67], [-4.23, 8.34, 30.48], [-2.52, 5.55, 30.46], [0.38, 5.69, 30.06], [2.07, 8.35, 29.68], [-1.31, 8.32, 28.87], [-3.64, 4.47, 44.6], [0.97, 15.09, 44.04], [3.93, 10.0, 43.61], [-6.27, 9.6, 43.25], [6.61, 8.19, 42.98], [-0.72, 2.82, 41.63], [-3.71, 4.07, 41.53], [-5.96, 7.05, 41.19], [4.93, 9.57, 40.95], [-6.37, 9.83, 40.39], [7.14, 8.11, 39.83], [3.75, 8.25, 38.61], [-2.47, 2.96, 38.52], [0.48, 2.98, 38.17], [-5.75, 8.26, 38.07], [6.76, 8.12, 36.85], [4.36, 9.84, 36.26], [1.01, 1.3, 35.72], [-4.02, 4.32, 35.54], [-6.29, 6.83, 35.22], [-1.29, 2.87, 35.06], [7.18, 8.38, 33.51], [4.19, 9.59, 33.3], [-5.98, 9.83, 32.99], [-3.05, 4.03, 32.88], [-6.42, 7.11, 32.23], [-0.88, 2.55, 31.73], [3.71, 11.12, 30.51], [5.37, 8.41, 30.37], [-7.56, 8.49, 29.89], [2.19, 2.71, 29.91], [-1.31, 2.82, 28.95], [4.32, 7.23, 44.6], [0.97, 9.57, 44.04], [3.93, 4.48, 43.61], [1.69, 12.36, 43.25], [-1.34, 10.95, 42.98], [-0.72, 13.87, 41.63], [4.25, 6.83, 41.53], [2.0, 9.82, 41.19], [-3.03, 12.33, 40.95], [1.59, 12.59, 40.39], [-0.82, 10.87, 39.83], [-4.21, 11.01, 38.61], [5.48, 5.73, 38.52], [0.48, 14.03, 38.17], [2.2, 11.02, 38.07], [-1.2, 10.88, 36.85], [-3.6, 12.61, 36.26], [1.01, 12.35, 35.72], [3.93, 7.08, 35.54], [1.67, 9.59, 35.22], [-1.29, 13.92, 35.06], [-0.76, 11.15, 33.51], [-3.75, 12.37, 33.3], [1.99, 12.6, 32.96], [4.88, 6.82, 32.82], [1.53, 9.82, 32.2], [-0.84, 13.68, 31.77], [3.72, 5.48, 30.47], [-2.51, 11.3, 30.48], [0.37, 11.31, 30.06], [2.08, 13.92, 29.82], [-1.26, 14.04, 28.94]], "largest_force_eV_per_A": 0.032}, "notes_on_the_results": {"warnings": ["The Fermi level has reached r²SCAN's own conduction band, whose carriers hold it back, so the barriers are less sure. The edges are read just behind the relaxed atoms.", "A negative barrier's size isn't reliable, since the edges were corrected after the charge had settled, and the k-mesh misses the band's extremum. It means that there is little or no barrier, and that the other is about the gap.", "The joined cell has rearranged, moving an atom of Se in NaInSe₂ by 2.3 Å, and another search could end elsewhere."]}, "run_times": ["structure search with the learned potential PET-MAD and D3 (224 atoms): 794 s on 16 vCPUs (AMD EPYC).", "r²SCAN+rVV10 potentials and edges of a bulk crystal in our DFT code (4 atoms): 10 s on 16 vCPUs (AMD EPYC).", "HSE06 band edges of a bulk crystal in our DFT code (4 atoms): 7 s on 16 vCPUs (AMD EPYC).", "r²SCAN+rVV10 relaxation of a slab in our DFT code, 5 runs (96 to 224 atoms): 152 to 1,835 s each on 16 vCPUs (AMD EPYC).", "r²SCAN+rVV10 single point of a slab in our DFT code, 2 runs (224 atoms): 703 to 750 s each on 60 vCPUs (Intel Xeon).", "r²SCAN+rVV10 single point of a slab in our DFT code, 3 runs (96 to 128 atoms): 132 to 545 s each on 16 vCPUs (AMD EPYC)."]}